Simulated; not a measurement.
{"material": "R-3m Bi₂Se₃(0001) on F-43m InAs(111)A", "family": "junctions of semiconductors and insulators", "design": {"substrate": "InAs", "film": "Bi2Se3", "fit": 1}, "method": "One abrupt interface between two stoichiometric slabs in vacuum, at 0 K, with the film strained to the substrate. Indices are on the axes of each space group's standard setting. Each crystal was relaxed beforehand in r²SCAN+rVV10 in VASP. The learned potential PET-MAD ranked its faces and endings, and with D3 chose the arrangement, and but for magnetic metals and some other magnets set the film's thinning and inner displacements and each slab's far face, which DFT holds as they are. r²SCAN+rVV10 in our DFT code (PAW, 480 eV, dipole correction) relaxed up to 6 Å on each side of the interface, and the same atoms of each slab alone, for up to three pairs of endings. The values are those of the pair with the highest work of separation less the cost of its two cuts, which is the potential's less what the bare slabs gain in DFT. Band edges are those of the unstrained bulk crystals in HSE06, plus any spin–orbit shift, lined up by the atoms' potentials in each slab's middle, and followed to the interface along any field there. The spin–orbit shifts of InAs and Bi₂Se₃ are HSE06's own, on that build. They're how far the whole zone's edges move, against the mean potential, when the coupling is turned on. A bare slab's levels follow its field only until a band edge reaches the Fermi level, but the dipole follows it all the way, as the joined cell's levels do.", "check_against_measurements": {"summary": "The valence offsets were compared with published measurements on 103 pairs, whatever face was measured, and the conduction offsets on 40, many of them derived from measured gaps. They were 0.91 and 0.93 eV off (root mean square). Half of the valence offsets were within 0.38 eV, but 19 missed by over 1 eV, and the worst by 3.9 eV. Sorted afterwards, those with a face that is said to be made neutral by a partly filled plane, or with a warning of a field, did no better than predicting no change, and those with a gap of over 6 eV were about 1.2 eV off. The work and the dipole are unchecked. About a fifth of the library was added after this comparison: most of its magnets, ordered alloys and semimetals, every crystal of over 24 atoms, and those with Pr, Nd or a noble gas.", "properties": {"valence offset": {"bar": "missed, with a mean error in a change of 0.92 eV, against a bar of 0.35 and 1.76 for predicting no change", "least_change_taken_as_resolved": "0.95 eV"}, "conduction offset": {"bar": "missed, with a mean error in a change of 0.70 eV, against a bar of 0.35 and 1.42 for predicting no change", "least_change_taken_as_resolved": "0.95 eV"}}}, "known_limit": "Our DFT code often warns that a k-mesh, which is shifted off Γ, lacks the crystal's symmetry. For 107 bulk crystals with that warning, the HSE06 gaps were within 0.1 eV of VASP's. Its effect on the slabs is untested.", "warnings": ["Nothing tests how far the two crystals would react in time, or whether this interface could be grown. Other faces, endings or oxygen contents can give very different values."], "caution": "Some of these results are doubtful; see the notes after them.", "substrate": {"formula": "InAs", "space_group": "F-43m", "lattice_lengths_A": [6.088, 6.088, 6.088], "face": "(111)A", "cells_in_the_ending": 4, "outer_planes_before_relaxing": "In₃, As₄ at 0.9 Å", "on_the_relaxed_bare_face": "each element's outermost atom lies at a depth of 0.0 Å for In and 0.1 Å for As", "hse06_gap_eV": 0.27, "r2scan_rvv10_gap_without_spin_orbit_coupling_eV": 0.12, "spin_orbit_coupling_included": true, "bare_ionisation_energy_eV": 4.48, "bare_electron_affinity_eV": 4.2}, "film": {"formula": "Bi2Se3", "space_group": "R-3m", "lattice_lengths_A": [4.148, 4.148, 29.205], "face": "(0001)", "cells_in_the_ending": 1, "outer_planes_before_relaxing": "Se, Bi at 1.6 Å", "on_the_relaxed_bare_face": "each element's outermost atom lies at a depth of 0.0 Å for Se and 1.5 Å for Bi", "note": "The lattice lengths are the unstrained crystal's, and the bare levels the strained film's.", "hse06_gap_eV": null, "r2scan_rvv10_gap_without_spin_orbit_coupling_eV": 0.57, "spin_orbit_coupling_included": true, "bare_ionisation_energy_eV": null, "bare_electron_affinity_eV": null}, "fit": "4 cells of Bi₂Se₃(0001) on 4 of InAs(111)A, with [2-1-10] along [10-1], in 64.2 Å² and 116 atoms; the film is strained by +3.8% and +3.8% in the plane and −4.1% along its normal", "values": {"valence_offset_eV": null, "conduction_offset_eV": null, "work_of_separation_J_per_m2": 0.47, "shortest_distance_across_A": 2.89, "interface_dipole_eV": null, "alignment": null}, "standard_errors": {"valence_offset_eV": null, "conduction_offset_eV": null, "interface_dipole_eV": null}, "definitions": {"valence_offset_eV": "The film's valence edge less the substrate's.", "conduction_offset_eV": "The film's conduction edge less the substrate's.", "work_of_separation_J_per_m2": "The energy to part the interface into two relaxed slabs, with the film still strained.", "shortest_distance_across_A": "The shortest distance between an atom of the substrate and one of the film.", "interface_dipole_eV": "How far joining raises the film's levels against the substrate's, from where a common vacuum level puts them.", "standard_errors": "Rough allowances for tied endings, a field in a slab, charge in r²SCAN's bands or a semimetal's gap on the k-mesh. They aren't statistical, and leave out the method's own error."}, "search": ["the learned potential PET-MAD, with D3's dispersion, relaxed 32 placings of 2 pairs of endings, and has a work of separation of 0.52 J/m² for this one", "InAs(111)A is made neutral by a partly filled outer plane, and ends, before relaxing and in 4 cells of its face, in In₃, As₄ at 0.9 Å", "Bi₂Se₃ ends, before relaxing and in one cell of its face, in Se, Bi at 1.6 Å"], "other_endings": null, "bonding": "shortest distance across 2.89 Å (Se–In, the film's atom first); contacts within 1.17 times their covalent radii and 0.7 Å of both atoms' shortest: Se–In 4.7 per nm² at 2.89–2.90 Å", "structure": {"cell_A": [[8.609, 0.0, 0.0], [-4.305, 7.456, 0.0], [0.0, 0.0, 64.0]], "symbols": "In As As As As In In In In As As As As In In In In As As As As In In In In As As As As In In In In As As As As In In In In As As As As In In In In As As As As In In In Se Bi Se Bi Se Se Bi Se Bi Se Se Bi Se Bi Se Se Bi Se Bi Se Se Bi Se Bi Se Se Bi Se Bi Se Se Bi Se Bi Se Se Bi Se Bi Se Se Bi Se Bi Se Se Bi Se Bi Se Se Bi Se Bi Se Se Bi Se Bi Se", "substrate_atoms": 56, "positions_from_the_learned_potential_A": [[0.0, 7.45, 6.51], [2.04, 6.27, 8.02], [4.3, 2.35, 8.02], [-2.03, 6.27, 8.02], [-0.0, 2.48, 7.54], [0.0, 0.14, 8.72], [-2.02, 3.65, 8.72], [0.01, 7.45, 9.36], [2.02, 3.65, 8.72], [4.31, 7.45, 11.42], [6.46, 3.73, 11.42], [4.3, 0.0, 11.85], [2.16, 3.73, 11.42], [2.15, 1.24, 12.38], [-0.0, 4.97, 12.38], [6.46, 1.24, 12.38], [4.3, 4.97, 12.38], [2.15, 1.24, 15.01], [-0.0, 4.97, 15.01], [6.46, 1.24, 15.01], [4.3, 4.97, 15.01], [4.3, 2.49, 15.89], [2.15, 6.21, 15.89], [0.0, 2.49, 15.89], [-2.15, 6.21, 15.89], [4.3, 2.49, 18.53], [2.15, 6.21, 18.53], [0.0, 2.49, 18.53], [-2.15, 6.21, 18.53], [-2.15, 3.73, 19.41], [4.3, 7.46, 19.41], [2.15, 3.73, 19.41], [-0.0, 7.46, 19.41], [-2.15, 3.73, 22.04], [4.3, 7.46, 22.04], [2.15, 3.73, 22.04], [-0.0, 7.46, 22.04], [0.0, 4.97, 22.92], [2.15, 1.24, 22.92], [4.3, 4.97, 22.92], [6.46, 1.24, 22.92], [-0.0, 4.97, 25.56], [2.14, 1.24, 25.54], [4.3, 4.98, 25.54], [6.46, 1.24, 25.53], [2.16, 6.22, 26.47], [4.3, 2.49, 26.37], [-2.17, 6.22, 26.47], [-0.0, 2.48, 26.47], [2.43, 6.38, 29.1], [4.3, 2.48, 29.01], [-2.45, 6.38, 29.1], [-0.0, 2.15, 29.1], [-2.01, 3.81, 29.36], [-0.01, 7.28, 29.36], [2.0, 3.81, 29.36], [-0.02, 2.48, 57.49], [6.44, 1.24, 56.04], [6.44, 3.72, 54.16], [4.29, 2.47, 52.31], [6.44, 1.23, 50.84], [6.44, 3.72, 48.19], [4.29, 2.47, 46.71], [6.44, 1.23, 44.84], [6.44, 3.72, 42.97], [4.29, 2.47, 41.5], [6.44, 1.23, 38.85], [6.44, 3.72, 37.37], [4.29, 2.48, 35.5], [6.51, 1.2, 33.67], [6.45, 3.73, 32.24], [2.13, 6.21, 57.49], [-0.02, 4.97, 56.04], [-0.02, 7.45, 54.16], [-2.17, 6.2, 52.31], [-0.02, 4.96, 50.84], [-0.02, 7.44, 48.19], [-2.17, 6.2, 46.71], [-0.02, 4.96, 44.84], [-0.02, 7.44, 42.97], [-2.17, 6.2, 41.5], [-0.02, 4.96, 38.85], [-0.02, 7.44, 37.37], [-2.18, 6.21, 35.5], [-0.02, 4.96, 33.68], [-0.01, 7.44, 32.23], [4.28, 2.48, 57.49], [2.13, 1.24, 56.04], [2.13, 3.72, 54.16], [-0.02, 2.47, 52.31], [2.13, 1.23, 50.84], [2.13, 3.72, 48.19], [-0.02, 2.47, 46.71], [2.13, 1.23, 44.84], [2.13, 3.72, 42.97], [-0.02, 2.47, 41.5], [2.13, 1.23, 38.85], [2.13, 3.72, 37.37], [-0.01, 2.46, 35.5], [2.08, 1.2, 33.67], [2.13, 3.73, 32.24], [-2.17, 6.21, 57.49], [4.28, 4.97, 56.04], [4.29, 7.45, 54.16], [2.13, 6.2, 52.31], [4.29, 4.96, 50.84], [4.29, 7.44, 48.19], [2.13, 6.2, 46.71], [4.29, 4.96, 44.84], [4.29, 7.44, 42.97], [2.13, 6.2, 41.5], [4.29, 4.96, 38.85], [4.29, 7.44, 37.37], [2.15, 6.21, 35.5], [4.29, 5.03, 33.67], [4.29, 7.45, 32.12]], "relaxed_positions_A": [[0.0, 7.45, 6.51], [2.04, 6.27, 8.02], [4.3, 2.35, 8.02], [-2.03, 6.27, 8.02], [-0.0, 2.48, 7.54], [0.0, 0.14, 8.72], [-2.02, 3.65, 8.72], [0.01, 7.45, 9.36], [2.02, 3.65, 8.72], [4.31, 7.45, 11.42], [6.46, 3.73, 11.42], [4.3, 0.0, 11.85], [2.16, 3.73, 11.42], [2.15, 1.24, 12.38], [0.0, 4.97, 12.38], [6.46, 1.24, 12.38], [4.3, 4.97, 12.38], [2.15, 1.24, 15.01], [0.0, 4.97, 15.01], [6.46, 1.24, 15.01], [4.3, 4.97, 15.01], [4.3, 2.49, 15.89], [2.15, 6.21, 15.89], [0.0, 2.49, 15.89], [-2.15, 6.21, 15.89], [4.3, 2.49, 18.53], [2.15, 6.21, 18.53], [0.0, 2.49, 18.53], [-2.15, 6.21, 18.53], [-2.15, 3.73, 19.41], [4.3, 7.46, 19.41], [2.15, 3.73, 19.41], [0.0, 7.46, 19.41], [-2.15, 3.73, 22.04], [4.3, 7.46, 22.04], [2.15, 3.73, 22.04], [0.0, 7.46, 22.04], [0.0, 4.97, 22.92], [2.15, 1.24, 22.92], [4.3, 4.97, 22.92], [6.46, 1.24, 22.92], [-0.01, 4.98, 25.56], [2.14, 1.24, 25.53], [4.3, 4.98, 25.53], [6.46, 1.24, 25.53], [2.16, 6.22, 26.48], [4.31, 2.48, 26.39], [-2.17, 6.22, 26.49], [-0.0, 2.47, 26.48], [2.42, 6.37, 29.11], [4.31, 2.48, 29.04], [-2.49, 6.4, 29.11], [-0.0, 2.17, 29.11], [-2.0, 3.84, 29.36], [-0.02, 7.26, 29.36], [2.03, 3.8, 29.37], [-0.03, 2.5, 57.53], [6.42, 1.26, 56.08], [6.42, 3.74, 54.2], [4.27, 2.49, 52.35], [6.43, 1.25, 50.88], [6.43, 3.73, 48.23], [4.27, 2.49, 46.75], [6.43, 1.25, 44.88], [6.43, 3.73, 43.01], [4.27, 2.49, 41.54], [6.43, 1.25, 38.89], [6.43, 3.73, 37.41], [4.28, 2.49, 35.53], [6.5, 1.2, 33.7], [6.45, 3.73, 32.25], [2.12, 6.23, 57.53], [-0.03, 4.98, 56.08], [-0.03, 7.47, 54.2], [-2.18, 6.22, 52.35], [-0.03, 4.98, 50.88], [-0.03, 7.46, 48.23], [-2.18, 6.22, 46.75], [-0.03, 4.98, 44.88], [-0.03, 7.46, 43.01], [-2.18, 6.22, 41.54], [-0.03, 4.98, 38.89], [-0.03, 7.46, 37.41], [-2.18, 6.22, 35.51], [-0.02, 4.97, 33.72], [-0.02, 7.44, 32.25], [4.27, 2.5, 57.53], [2.12, 1.26, 56.08], [2.12, 3.74, 54.2], [-0.03, 2.49, 52.35], [2.12, 1.25, 50.88], [2.12, 3.73, 48.23], [-0.03, 2.49, 46.75], [2.12, 1.25, 44.88], [2.12, 3.73, 43.01], [-0.03, 2.49, 41.54], [2.12, 1.25, 38.89], [2.12, 3.73, 37.41], [-0.02, 2.47, 35.51], [2.09, 1.21, 33.7], [2.12, 3.73, 32.25], [-2.19, 6.23, 57.53], [4.27, 4.98, 56.08], [4.27, 7.47, 54.2], [2.12, 6.22, 52.35], [4.27, 4.98, 50.88], [4.27, 7.46, 48.23], [2.12, 6.22, 46.75], [4.27, 4.98, 44.88], [4.27, 7.46, 43.01], [2.12, 6.22, 41.54], [4.27, 4.98, 38.89], [4.27, 7.46, 37.41], [2.14, 6.21, 35.51], [4.29, 5.02, 33.7], [4.29, 7.45, 32.17]], "largest_force_eV_per_A": 0.035}, "notes_on_the_results": {"warnings": ["The slab of InAs carries a field. The values are less sure for that.", "InAs's bare levels, and so the dipole, are those of its partly filled plane, and may be far from a real surface's. So may the line-up, where the crystals hardly bond.", "The slab of Bi₂Se₃ carries a field. The values are less sure for that.", "Over the whole zone, and with spin–orbit coupling, HSE06 leaves Bi₂Se₃ next to no gap, so it has no band edges to line up.", "The comparison with measurements had no search of the whole zone, and took every spin–orbit shift from r²SCAN, so it doesn't test how the edges of InAs are found here."], "why_null": "Values of other_endings, valence_offset_eV, conduction_offset_eV, interface_dipole_eV, alignment, hse06_gap_eV, bare_ionisation_energy_eV and bare_electron_affinity_eV that aren't known to be sound are left out."}, "run_times": ["structure search with the learned potential PET-MAD and D3 (116 atoms): 329 s on 16 vCPUs (AMD EPYC).", "r²SCAN+rVV10 potentials and edges of a bulk crystal in our DFT code, 2 runs (2 to 5 atoms): 4 to 10 s each on 16 vCPUs (AMD EPYC, Intel Xeon).", "HSE06 band edges of a bulk crystal in our DFT code, 2 runs (2 to 5 atoms): 6 to 9 s each on 16 vCPUs (AMD EPYC).", "r²SCAN+rVV10 relaxation of a slab in our DFT code, 5 runs (56 to 116 atoms): 41 to 362 s each on 16 vCPUs (AMD EPYC, Intel Xeon).", "r²SCAN+rVV10 single point of a slab in our DFT code, 5 runs (56 to 116 atoms): 58 to 1,324 s each on 16 vCPUs (AMD EPYC, Intel Xeon).", "HSE06 band edges of InAs, at listed points and over the zone, in our DFT code (2 atoms): 9 s on 16 vCPUs (AMD EPYC).", "HSE06 band edges of InAs over the zone, without and with spin–orbit coupling, each started from r²SCAN, in our DFT code (2 atoms): 99 s on 16 vCPUs (Intel Xeon).", "HSE06 band edges of Bi₂Se₃, at listed points and over the zone, in our DFT code (5 atoms): 15 s on 16 vCPUs (AMD EPYC).", "HSE06 band edges of Bi₂Se₃ over the zone, without and with spin–orbit coupling, each started from r²SCAN, in our DFT code (5 atoms): 351 s on 16 vCPUs (Intel Xeon)."]}